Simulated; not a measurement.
{"material": "F-43m TaRuSb(110) on P2₁/c As₂Se₃(010)", "family": "junctions of semiconductors and insulators", "design": {"substrate": "As2Se3", "film": "TaRuSb", "fit": 1}, "method": "One abrupt interface between two stoichiometric slabs in vacuum, at 0 K, with the film strained to the substrate. Indices are on the axes of each space group's standard setting. Each crystal was relaxed beforehand in r²SCAN+rVV10 in VASP. The learned potential PET-MAD ranked its faces and endings, and with D3 chose the arrangement, and but for magnetic metals and some other magnets set the film's thinning and inner displacements and each slab's far face, which DFT holds as they are. r²SCAN+rVV10 in our DFT code (PAW, 480 eV, dipole correction) relaxed up to 6 Å on each side of the interface, and the same atoms of each slab alone, for up to three pairs of endings. The values are those of the pair with the highest work of separation less the cost of its two cuts, which is the potential's less what the bare slabs gain in DFT. Band edges are those of the unstrained bulk crystals in HSE06, plus any spin–orbit shift from r²SCAN in VASP, lined up by the atoms' potentials in each slab's middle, and followed to the interface along any field there.", "check_against_measurements": {"summary": "The valence offsets were compared with published measurements on 103 pairs, whatever face was measured, and the conduction offsets on 40, many of them derived from measured gaps. They were 0.91 and 0.93 eV off (root mean square). Half of the valence offsets were within 0.38 eV, but 19 missed by over 1 eV, and the worst by 3.9 eV. Sorted afterwards, those with a face that is said to be made neutral by a partly filled plane, or with a warning of a field, did no better than predicting no change, and those with a gap of over 6 eV were about 1.2 eV off. The work and the dipole are unchecked. About a fifth of the library was added after this comparison: most of its magnets, ordered alloys and semimetals, every crystal of over 24 atoms, and those with Pr, Nd or a noble gas.", "properties": {"valence offset": {"bar": "missed, with a mean error in a change of 0.92 eV, against a bar of 0.35 and 1.76 for predicting no change", "least_change_taken_as_resolved": "0.95 eV"}, "conduction offset": {"bar": "missed, with a mean error in a change of 0.70 eV, against a bar of 0.35 and 1.42 for predicting no change", "least_change_taken_as_resolved": "0.95 eV"}}}, "known_limit": "Our DFT code often warns that a k-mesh, which is shifted off Γ, lacks the crystal's symmetry. For 107 bulk crystals with that warning, the HSE06 gaps were within 0.1 eV of VASP's. Its effect on the slabs is untested.", "warnings": ["Nothing tests how far the two crystals would react in time, or whether this interface could be grown. Other faces, endings or oxygen contents can give very different values."], "caution": "Some of these results are doubtful; see the notes after them.", "substrate": {"formula": "As2Se3", "space_group": "P2_1/c", "lattice_lengths_A": [4.306, 9.982, 12.828], "face": "(010)", "cells_in_the_ending": 1, "outer_planes_before_relaxing": "Se₂, As₂Se at 1.0 Å, As₂Se at 2.2 Å, Se₂ at 3.0 Å", "on_the_relaxed_bare_face": "each element's outermost atom lies at a depth of 0.0 Å for Se and 0.8 Å for As", "hse06_gap_eV": 1.96, "r2scan_rvv10_gap_without_spin_orbit_coupling_eV": 1.47, "spin_orbit_coupling_included": true, "bare_ionisation_energy_eV": 5.66, "bare_electron_affinity_eV": 3.7}, "film": {"formula": "TaRuSb", "space_group": "F-43m", "lattice_lengths_A": [6.141, 6.141, 6.141], "face": "(110)", "cells_in_the_ending": 1, "outer_planes_before_relaxing": "TaRuSb, TaRuSb at 2.2 Å", "on_the_relaxed_bare_face": "each element's outermost atom lies at a depth of 0.0 Å for Sb, 0.4 Å for Ru and 0.4 Å for Ta", "note": "The lattice lengths are the unstrained crystal's, and the bare levels the strained film's.", "hse06_gap_eV": 1.25, "r2scan_rvv10_gap_without_spin_orbit_coupling_eV": 0.86, "spin_orbit_coupling_included": true, "bare_ionisation_energy_eV": 4.75, "bare_electron_affinity_eV": 3.5}, "fit": "2 cells of TaRuSb(110) on 1 of As₂Se₃(010), with [1-10] along [100], in 52.2 Å² and 116 atoms; the film is strained by −0.5% and −1.6% in the plane and +1.1% along its normal", "values": {"valence_offset_eV": 0.7, "conduction_offset_eV": -0.01, "work_of_separation_J_per_m2": 1.44, "shortest_distance_across_A": 2.47, "interface_dipole_eV": -0.2, "alignment": "between types I and II, as the two conduction edges are nearly level"}, "standard_errors": {}, "definitions": {"valence_offset_eV": "The film's valence edge less the substrate's.", "conduction_offset_eV": "The film's conduction edge less the substrate's.", "work_of_separation_J_per_m2": "The energy to part the interface into two relaxed slabs, with the film still strained.", "shortest_distance_across_A": "The shortest distance between an atom of the substrate and one of the film.", "interface_dipole_eV": "How far joining raises the film's levels against the substrate's, from where a common vacuum level puts them."}, "search": ["the learned potential PET-MAD, with D3's dispersion, relaxed 32 placings, and has a work of separation of 1.52 J/m² for this one", "As₂Se₃ ends, before relaxing and in one cell of its face, in Se₂, As₂Se at 1.0 Å, As₂Se at 2.2 Å, Se₂ at 3.0 Å", "TaRuSb ends, before relaxing and in one cell of its face, in TaRuSb, TaRuSb at 2.2 Å"], "other_endings": [], "bonding": "shortest distance across 2.47 Å (Ru–Se, the film's atom first); contacts within 1.17 times their covalent radii and 0.7 Å of both atoms' shortest: Ru–Se 3.8 per nm² at 2.47–2.58 Å, Ru–As 1.9 per nm² at 2.52 Å, Ta–Se 5.7 per nm² at 2.63–2.82 Å", "structure": {"cell_A": [[4.306, 0.0, 0.0], [-0.109, 12.122, 0.0], [0.0, 0.0, 61.44]], "symbols": "Se Se As As Se Se As As Se Se Se Se As As Se Se As As Se Se Se Se As As Se Se As As Se Se Se Se As As Se Se As As Se Se Se Se As As Se Se As As Se Se Ta Ru Sb Ta Ru Sb Ta Ru Sb Ta Ru Sb Ta Ru Sb Ta Ru Sb Ta Ru Sb Ta Ru Sb Ta Ru Sb Ta Ru Sb Ta Ru Sb Ta Ru Sb Ta Ru Sb Ta Ru Sb Ta Ru Sb Ta Ru Sb Ta Ru Sb Ta Ru Sb Ta Ru Sb Ta Ru Sb Ta Ru Sb Ta Ru Sb", "substrate_atoms": 50, "positions_from_the_learned_potential_A": [[2.31, 10.37, 6.96], [2.38, 4.96, 7.12], [3.85, 12.05, 7.81], [3.94, 3.3, 7.95], [0.33, 7.64, 8.01], [2.53, 1.57, 8.95], [1.75, 9.35, 9.05], [1.75, 6.02, 9.16], [0.17, 11.0, 9.87], [0.22, 4.33, 10.05], [4.12, 7.92, 11.95], [4.18, 1.18, 12.23], [2.62, 6.2, 12.79], [2.61, 2.86, 13.01], [1.81, 10.65, 13.06], [4.01, 4.59, 14.02], [0.4, 8.92, 14.07], [0.52, 0.13, 14.28], [1.97, 7.25, 14.85], [2.02, 1.86, 15.13], [2.17, 10.26, 16.94], [2.23, 4.88, 17.22], [3.68, 11.99, 17.79], [3.8, 3.2, 18.0], [0.18, 7.53, 18.05], [2.39, 1.47, 19.01], [1.59, 9.26, 19.06], [1.58, 5.93, 19.27], [0.02, 10.94, 19.84], [0.07, 4.2, 20.12], [4.12, 7.92, 21.93], [4.18, 1.18, 22.21], [2.62, 6.2, 22.78], [2.61, 2.86, 22.99], [1.81, 10.65, 23.04], [4.01, 4.59, 24.0], [0.4, 8.92, 24.05], [0.52, 0.13, 24.27], [1.97, 7.25, 24.83], [2.02, 1.86, 25.11], [1.58, 10.26, 27.08], [1.9, 4.75, 27.32], [3.03, 11.96, 27.19], [3.43, 3.05, 28.09], [4.02, 7.42, 28.51], [2.03, 1.27, 28.83], [1.13, 8.84, 30.02], [1.4, 5.91, 29.37], [0.25, 10.97, 30.74], [4.09, 4.14, 30.35], [2.58, 4.44, 54.17], [0.38, 9.03, 54.17], [2.54, 7.36, 54.48], [0.4, 7.49, 52.18], [2.57, 5.92, 52.1], [0.42, 4.45, 52.05], [2.58, 4.44, 49.9], [0.39, 8.99, 49.91], [2.54, 7.46, 49.94], [0.4, 7.47, 47.74], [2.57, 5.96, 47.74], [0.42, 4.43, 47.74], [2.58, 4.44, 45.55], [0.38, 8.99, 45.55], [2.54, 7.46, 45.55], [0.4, 7.47, 43.36], [2.57, 5.96, 43.35], [0.42, 4.43, 43.35], [2.58, 4.44, 41.16], [0.38, 8.99, 41.16], [2.54, 7.46, 41.16], [0.4, 7.47, 38.97], [2.57, 5.96, 38.96], [0.42, 4.43, 38.96], [2.58, 4.44, 36.8], [0.39, 8.99, 36.79], [2.55, 7.46, 36.77], [0.42, 7.49, 34.57], [2.57, 5.95, 34.63], [0.41, 4.45, 34.63], [2.57, 4.46, 32.46], [0.4, 9.02, 32.42], [2.58, 7.38, 32.38], [2.52, 10.5, 54.17], [0.44, 2.97, 54.17], [2.6, 1.3, 54.48], [0.45, 1.42, 52.18], [2.51, 11.99, 52.1], [0.36, 10.51, 52.05], [2.53, 10.5, 49.9], [0.44, 2.93, 49.91], [2.6, 1.4, 49.94], [0.45, 1.41, 47.74], [2.51, 12.02, 47.74], [0.36, 10.49, 47.74], [2.53, 10.5, 45.55], [0.44, 2.93, 45.55], [2.6, 1.4, 45.55], [0.45, 1.41, 43.36], [2.51, 12.02, 43.35], [0.36, 10.49, 43.35], [2.53, 10.5, 41.16], [0.44, 2.93, 41.16], [2.6, 1.4, 41.16], [0.45, 1.41, 38.97], [2.51, 12.02, 38.96], [0.36, 10.49, 38.96], [2.52, 10.5, 36.79], [0.44, 2.92, 36.79], [2.6, 1.39, 36.76], [0.45, 1.42, 34.57], [2.5, 12.0, 34.59], [0.35, 10.49, 34.62], [2.51, 10.6, 32.43], [0.44, 3.01, 32.47], [2.58, 1.37, 32.34]], "relaxed_positions_A": [[2.31, 10.37, 6.96], [2.38, 4.96, 7.12], [3.85, 12.05, 7.81], [3.94, 3.3, 7.95], [0.33, 7.64, 8.01], [2.53, 1.57, 8.95], [1.75, 9.35, 9.05], [1.75, 6.02, 9.16], [0.17, 11.0, 9.87], [0.22, 4.33, 10.05], [4.12, 7.92, 11.95], [4.18, 1.18, 12.23], [2.62, 6.2, 12.79], [2.61, 2.86, 13.01], [1.81, 10.65, 13.06], [4.01, 4.59, 14.02], [0.4, 8.92, 14.07], [0.52, 0.13, 14.28], [1.97, 7.25, 14.85], [2.02, 1.86, 15.13], [2.17, 10.26, 16.94], [2.23, 4.88, 17.22], [3.68, 11.99, 17.79], [3.8, 3.2, 18.0], [0.18, 7.53, 18.05], [2.39, 1.47, 19.01], [1.59, 9.26, 19.06], [1.58, 5.93, 19.27], [0.02, 10.94, 19.84], [0.07, 4.2, 20.12], [4.12, 7.92, 21.93], [4.18, 1.18, 22.21], [2.62, 6.2, 22.78], [2.61, 2.86, 22.99], [1.81, 10.65, 23.04], [4.01, 4.59, 24.0], [0.4, 8.92, 24.05], [0.52, 0.13, 24.27], [1.97, 7.25, 24.83], [2.02, 1.86, 25.11], [1.7, 10.22, 27.09], [1.91, 4.74, 27.28], [3.09, 11.95, 27.29], [3.46, 3.07, 28.04], [4.08, 7.47, 28.5], [2.0, 1.31, 28.8], [1.19, 8.89, 30.01], [1.37, 5.89, 29.33], [0.26, 11.01, 30.72], [4.1, 4.13, 30.35], [2.56, 4.42, 54.19], [0.37, 9.0, 54.19], [2.53, 7.34, 54.5], [0.38, 7.46, 52.2], [2.55, 5.9, 52.12], [0.4, 4.42, 52.07], [2.56, 4.41, 49.92], [0.37, 8.97, 49.93], [2.52, 7.43, 49.96], [0.38, 7.45, 47.76], [2.55, 5.94, 47.76], [0.4, 4.4, 47.76], [2.56, 4.42, 45.57], [0.37, 8.97, 45.57], [2.52, 7.43, 45.56], [0.38, 7.45, 43.37], [2.55, 5.94, 43.37], [0.4, 4.4, 43.37], [2.56, 4.42, 41.18], [0.37, 8.97, 41.18], [2.52, 7.43, 41.18], [0.38, 7.45, 38.99], [2.55, 5.94, 38.98], [0.4, 4.4, 38.98], [2.56, 4.42, 36.8], [0.37, 8.97, 36.79], [2.53, 7.44, 36.79], [0.4, 7.48, 34.56], [2.55, 5.93, 34.62], [0.4, 4.43, 34.64], [2.55, 4.46, 32.44], [0.38, 9.04, 32.39], [2.57, 7.37, 32.37], [2.51, 10.48, 54.19], [0.42, 2.94, 54.19], [2.58, 1.28, 54.5], [0.44, 1.4, 52.2], [2.49, 11.96, 52.12], [0.34, 10.48, 52.07], [2.51, 10.47, 49.92], [0.42, 2.91, 49.93], [2.58, 1.37, 49.96], [0.44, 1.39, 47.76], [2.49, 12.0, 47.76], [0.34, 10.47, 47.76], [2.51, 10.48, 45.57], [0.42, 2.91, 45.57], [2.58, 1.37, 45.56], [0.44, 1.39, 43.37], [2.49, 12.0, 43.37], [0.34, 10.47, 43.37], [2.51, 10.48, 41.18], [0.42, 2.91, 41.18], [2.58, 1.37, 41.18], [0.44, 1.39, 38.99], [2.49, 12.0, 38.98], [0.34, 10.47, 38.98], [2.5, 10.48, 36.8], [0.42, 2.9, 36.8], [2.58, 1.37, 36.78], [0.43, 1.41, 34.56], [2.48, 11.97, 34.6], [0.33, 10.47, 34.63], [2.48, 10.61, 32.41], [0.43, 3.01, 32.47], [2.57, 1.35, 32.35]], "largest_force_eV_per_A": 0.022}, "notes_on_the_results": {"warnings": ["Alone, the slab of TaRuSb has states deep in its gap, as a face that isn't fully reconstructed does. Its bare levels, the dipole and the work may therefore be far from a real surface's, and so may the line-up where the crystals hardly bond.", "The crystals have begun to react or mix, and the values include that. These atoms have lost at least half of their shortest bonds to their own crystal, and are bonded to the other: 1 Se of As₂Se₃ (from As to Ru)."]}, "run_times": ["structure search with the learned potential PET-MAD and D3 (116 atoms): 195 s on 16 vCPUs (AMD EPYC).", "r²SCAN+rVV10 potentials and edges of a bulk crystal in our DFT code, 2 runs (3 to 20 atoms): 5 to 7 s each on 16 vCPUs (AMD EPYC).", "HSE06 band edges of a bulk crystal in our DFT code, 2 runs (3 to 20 atoms): 8 to 35 s each on 16 vCPUs (AMD EPYC).", "r²SCAN+rVV10 relaxation of a slab in our DFT code, 3 runs (50 to 116 atoms): 92 to 644 s each on 16 vCPUs (AMD EPYC, Intel Xeon).", "r²SCAN+rVV10 single point of a slab in our DFT code, 3 runs (50 to 116 atoms): 38 to 333 s each on 16 vCPUs (AMD EPYC, Intel Xeon)."]}